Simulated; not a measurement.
{"property": "ideal shear strength", "host": "BaSnO3", "host_structure": "cubic perovskite", "load": "shear on (0 0 1) along [1 1 0]", "series": ["Ideal strengths of cubic perovskite BaSnO3", "The ideal strength of cubic perovskite crystals in shear on (0 0 1) along [1 1 0]"], "definition": "The crystal's (0 0 1) planes, whose normal is z, are sheared evenly towards [1 1 0], which is x, with its atoms and the other five stresses relaxed. The ideal strength is the first peak of the true stress against the engineering strain, along a path that keeps the cell's periodicity and the symmetry that the load leaves. It is an upper bound for a crystal with no defects, and real ones usually fail far below it.", "method": "r²SCAN, PBEsol and RPBE each relaxed the crystal and followed its own path, in VASP 6.6.1 (a patched build), in a cell of 5 atoms with 256 k-points and Gaussian smearing of 0.07 eV. All values are from plane waves to 600 eV and the PAW datasets Ba_sv_GW, Sn_d_GW and O_GW_new. Stresses were corrected for the basis's Pulay stress. An optimiser of ours relaxed whatever the load's symmetry leaves free, until what was left should change the stress by about 1% or 0.02 GPa, though a point, even the peak, can be some 6% high where the crystal is about to give way. The highest point was then nudged, within that symmetry, and relaxed again more tightly. A fall of under 2% or 0.03 GPa isn't counted as a peak. The peak is the highest calculated point, so its strain can be off by half a step, and its stress can be about 2% low. HSE06 is a single point at r²SCAN's peak, on 54 k-points. Its stress is the slope of its energy along that path, with r²SCAN's change to the finer mesh added, so it only estimates its own peak. The runs had no spin, and at the highest stress a start from parallel moments found no lower state. r²SCAN's path was tested near its highest stress, and further back if it was unstable there. The test took the phonons by finite displacements (Phonopy), at the 4 wavevectors of a supercell of 20 atoms with 24 k-points, and long waves in every direction from the elastic constants under that stress. It misses instabilities at other wavevectors, and any that has healed by that strain. Wavevectors are in the conventional cell's reciprocal vectors. A long wave's stiffness isn't given where a phonon at Γ is imaginary. Gaps are those on the k-mesh. There is no spin–orbit coupling, zero-point motion or temperature.", "known_errors": "On the cases calculated so far, the main method missed its check against published measurements, most of them taken from abstracts or at second hand: a crystal's lowest limit in shear differed from the stress at an indenter's first pop-in by 38% (1.9 GPa) at the median of 22 crystals, and was the higher in 12, and the order was right in 83% of the pairs whose measurements differ by over 30%. In a sample of cases, a finer k-mesh with less smearing moved most peaks by under 1%, but several metals' by up to 7%. Where a curve pauses, the mesh can also decide whether that pause counts as the first peak, and so change the value severalfold. Single points in a second code, our DFT code, on the same structures gave most peak stresses within 2%, and all over 1 GPa within 6%. Where PBEsol's peak was estimated in the same way as HSE06's, as a test, it missed that functional's own by 1% at the median, but by over 10% in a few cases.", "peak_stress_GPa": {"r2SCAN": 27.3, "PBEsol": 25.5, "RPBE": 21.1, "HSE06": 27.9}, "agreement": "The methods span 6.8 GPa, or 27% of their mean size.", "strain_at_the_peak_percent": {"r2SCAN": 33.2, "PBEsol": 35.0, "RPBE": 31.5}, "how_the_path_ends": {"r2SCAN, PBEsol and RPBE": "The stress passes through a smooth peak."}, "earlier_instability": "In r²SCAN the path becomes unstable at about 18.2% strain and 18.7 GPa, which is 68% of its highest stress, by a soft phonon at q = (0.5, 0.5, 0). Beyond that the crystal would leave this path. It may fail there, or turn into a less symmetric form that carries more, which wasn't followed.", "peak_stress_over_modulus_under_this_load_r2SCAN": 0.262, "unstrained_crystal": {"space_group": "Pm-3m (221)", "conventional_cell_to_which_the_indices_refer": {"r2SCAN": {"a_ang": 4.133}, "PBEsol": {"a_ang": 4.122}, "RPBE": {"a_ang": 4.216}}, "modulus_under_this_load_from_the_elastic_constants_r2SCAN_GPa": 104, "the_same_from_a_parabola_through_the_path's_first_three_points_r2SCAN_GPa": 104, "structure_r2SCAN": {"cell_ang": [[2.922, -2.922, 0.0], [2.922, 2.922, 0.0], [0.0, 0.0, 4.133]], "atoms_ang": ["Ba 0.000 0.000 0.000", "Sn 2.922 0.000 2.067", "O 2.922 0.000 0.000", "O 1.461 1.461 2.067", "O 1.461 -1.461 2.067"]}}, "path_r2SCAN": {"columns": ["strain_percent", "stress_GPa", "energy_meV_per_atom", "volume_change_percent", "strain_along_z_percent", "the_Ba–O_bond_that_stretches_most_ang", "gap_eV"], "rows": ["0.0 | 0.0 | 0.0 | 0.0 | 0.0 | 2.922 | 1.52", "1.4 | 1.46 | 0.9 | 0.0 | 0.0 | 2.937 | 1.5", "3.5 | 3.65 | 5.6 | 0.0 | 0.0 | 2.96 | 1.46", "7.0 | 7.3 | 22.5 | 0.1 | 0.2 | 3.0 | 1.35", "10.5 | 10.9 | 50.7 | 0.3 | 0.4 | 3.042 | 1.18", "14.0 | 14.5 | 90.0 | 0.5 | 0.8 | 3.087 | 0.95", "17.5 | 18.0 | 140.3 | 0.9 | 1.4 | 3.135 | 0.67", "21.0 | 21.3 | 201.4 | 1.4 | 2.4 | 3.187 | 0.36", "24.5 | 24.1 | 272.3 | 2.0 | 3.8 | 3.243 | 0.04", "28.0 | 26.1 | 350.5 | 3.0 | 5.6 | 3.306 | 0.0", "31.5 | 27.3 | 434.2 | 4.3 | 8.1 | 3.376 | 0.0", "33.2 | 27.3 | 475.6 | 5.1 | 9.7 | 3.414 | 0.0", "35.0 | 27.3 | 520.1 | 6.0 | 11.3 | 3.455 | 0.0", "38.5 | 26.1 | 603.4 | 8.2 | 15.2 | 3.544 | 0.0"]}, "tests_of_stability_r2SCAN": {"columns": ["strain_percent", "lowest_phonon", "stiffness_of_the_softest_long_wave_GPa"], "rows": ["14.0 | 2.01 THz at q = (0, 0.5, 0.5) | 76.0", "17.5 | 0.99 THz at q = (0.5, 0.5, 0) | 66.3", "21.0 | 1.99i THz at q = (0.5, 0.5, 0) | –", "31.5 | 7.39i THz at Γ | –"]}, "path_PBEsol_strain_percent_and_stress_GPa": "0.0 0.0; 1.4 1.33; 3.5 3.32; 7.0 6.65; 10.5 9.98; 14.0 13.3; 17.5 16.4; 21.0 19.4; 24.5 22.0; 28.0 24.1; 31.5 25.4; 35.0 25.5; 38.5 24.7", "path_RPBE_strain_percent_and_stress_GPa": "0.0 0.0; 1.4 1.2; 3.5 2.99; 7.0 5.96; 10.5 8.86; 14.0 11.8; 17.5 14.6; 21.0 17.1; 24.5 19.3; 28.0 20.7; 31.5 21.1; 35.0 20.8; 38.5 19.7", "at_the_highest_stress_r2SCAN": {"space_group": "C2/m (12)", "stresses_xx_yy_zz_yz_xz_xy_GPa_tension_positive": [0.0, -0.02, 0.02, 0.0, 27.3, 0.0], "bonds_in_the_cell_with_their_lengths_unstrained_and_here_ang": ["4 Ba–O: 2.92 to 3.41", "2 Sn–O: 2.07 to 2.37", "2 Ba–O: 2.92 to 2.87", "2 Ba–O: 2.92 to 2.85", "4 Sn–O: 2.07 to 2.02", "4 Ba–O: 2.92 to 2.78"], "structure": {"cell_ang": [[2.853, -2.87, 0.0], [2.853, 2.87, 0.0], [1.371, 0.0, 4.534]], "atoms_ang": ["Ba 0.000 0.000 0.000", "Sn 3.539 0.000 2.267", "O 2.853 0.000 0.000", "O 2.112 1.435 2.267", "O 2.112 -1.435 2.267"]}}, "gaps_there_on_HSE06's_mesh_eV": {"HSE06": 0.15, "r2SCAN": 0.0}, "run_times": ["r²SCAN relaxation of the crystal, in VASP (5 atoms): 155 s on 16 vCPUs (Intel Xeon).", "r²SCAN relaxations along the path, in VASP (5 atoms): 662 s on 16 vCPUs (Intel Xeon).", "r²SCAN single point at the peak, and a trial of moments, in VASP (5 atoms): 139 s on 16 vCPUs (AMD EPYC).", "HSE06 single point at the peak, in VASP (5 atoms): 693 s on 32 vCPUs (AMD EPYC).", "r²SCAN single point at the peak, in VASP (5 atoms): 27 s on 16 vCPUs (AMD EPYC).", "r²SCAN phonons and stiffness of the unstrained crystal, in VASP (20 atoms): 426 s on 32 vCPUs (AMD EPYC).", "r²SCAN phonons and stiffness of the strained crystal, in VASP, 4 runs (20 atoms): 1,001 to 1,909 s each on 32 vCPUs (AMD EPYC).", "PBEsol relaxation of the crystal, in VASP (5 atoms): 21 s on 16 vCPUs (AMD EPYC).", "PBEsol relaxations along the path, in VASP (5 atoms): 245 s on 16 vCPUs (Intel Xeon).", "RPBE relaxation of the crystal, in VASP (5 atoms): 50 s on 16 vCPUs (AMD EPYC).", "RPBE relaxations along the path, in VASP (5 atoms): 516 s on 16 vCPUs (Intel Xeon)."]}